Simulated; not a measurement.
{"property": "nucleation of a metal on a surface: a small cluster, flat against heaped", "metal": "W", "atoms": 4, "substrate": "Cu(100)", "series": ["W clusters on Cu(100), by the number of atoms", "Clusters of 4 atoms on Cu(100), by the metal", "Clusters of 4 W atoms, by the substrate"], "slab": "The slab was cut from the bulk crystal, and its lowest 32 atoms are held. Its cell has 80 atoms.", "method": "Plane-wave PAW DFT, with a dipole correction, a 3×3 k-mesh and 0.15 eV of Gaussian smearing, from which the energies are extrapolated to none. r²SCAN+rVV10 (cutoff 450 eV) chose the structures. RPBE (420 eV) and PBEsol (420 eV) relaxed those again wherever they give a value, with no wider search. Each of these has its own lattice constant. In the DFT code each final energy had a search for lower electronic states with collinear spins, which doesn't try every magnetic order. There is no spin–orbit, zero-point or thermal term, and no vibrations were calculated. The free atom is in each method's lowest state, which needn't be the real atom's.", "search": "The learned potentials PET-MAD-S v1.6.0 and PET-OMat-S v1.0.0 (with D3) relaxed 200 random, grown and altered starts, and any that split or came within 4.3 Å of its periodic image was dropped. r²SCAN+rVV10 at 450 eV on a 2×2 k-mesh shifted off Γ began to relax 9 of their low structures, and went on with 4, of which 2 had the full settings. A potential also chose some of the relaxations' steps, but every structure here ends on DFT's own forces (at most 0.06 eV/Å, or 0.08 in the other relaxed methods).", "definitions": "A cluster is heaped if an atom sits on top of others, or stands over 1.2 Å above one and clearly further from the slab, so an upright one counts. Any other is called flat, and can be tilted, puckered or even three-dimensional. Either may be a saddle. One under which a bond of the slab has parted counts apart, as reacted. Reactions, alloying and defects weren't searched for. But for their difference, the energies are of the lower of flat and heaped, and a positive binding is a gain.", "known_errors": "This method missed our own marks against measurements. In r²SCAN+rVV10, dimers' binding on metals had a median error of 47% (0.09 eV; always guessing the measured median gives 34%), too strong in 6 of 14, with the right sign in 10 of 11 changes over 0.1 eV. Lone atoms' binding, nearly all on metals, had a median error of 26% (0.53 eV; always guessing the measured median gives 15%), too strong in 21 of 26, with the right sign in 48 of 62 changes over 0.1 eV. Whether the flat cluster of six is the lower gave the observed wetting in 50 of 59 pairs, and wrongly said 'wets' in 9 and 'does not wet' in 0, while guessing that metals alone are wetted gets 50. No nitride, silica or passivated face was among these. A search of twice the effort from another seed, on 25 random pairs of this sort, ended over 0.1 eV lower for 8 of 129 structures and as much higher for 1 (by at most 1.2 eV, or 11% of that one's binding against free atoms). It found 6 forms that the first hadn't, and missed 3. With a denser mesh (and a metal one layer thicker) or a wider sheet, the binding per atom of 12 clusters of four against free atoms moved by at most 0.09 eV (2%). Heaped less flat moved by at most 0.11 eV (10% of its mean size), but for one case whose new search missed the lowest heap, by 2.0 eV.", "energies_eV": {"heaped less flat, for the whole cluster (positive if flat is lower)": {"r²SCAN+rVV10": 1.62, "RPBE": 1.18, "PBEsol": 1.54}, "binding per atom, against lone adatoms": {"r²SCAN+rVV10": 2.36, "RPBE": 2.39, "PBEsol": 2.62}, "binding of the last atom, against a lone adatom": {"r²SCAN+rVV10": 3.43, "RPBE": 3.37, "PBEsol": 3.71}, "energy per atom over the bulk metal": {"r²SCAN+rVV10": 2.47, "RPBE": 2.29, "PBEsol": 2.37}, "binding per atom, against free atoms": {"r²SCAN+rVV10": 5.88, "RPBE": 5.36, "PBEsol": 6.78}, "binding against two clusters, of 2 and 2 atoms": {"r²SCAN+rVV10": 3.38, "RPBE": 3.15, "PBEsol": 3.33}}, "agreement_on_the_sign": {"heaped less flat, for the whole cluster (positive if flat is lower)": "all 3 methods agree", "binding per atom, against lone adatoms": "all 3 methods agree"}, "structures_in_r²SCAN+rVV10": {"surface_cell_ang": [[10.07, 0.0], [0.0, 10.07]], "flat": {"shape": "planar", "raised_atoms": 0, "distances_between_neighbours_ang": [2.38, 2.38, 2.38, 2.38, 2.83], "each_atom's_nearest_in_the_slab_ang": ["Cu 2.58, Cu 2.58, Cu 2.58, Cu 2.78", "Cu 2.53, Cu 2.68, Cu 2.68, Cu 2.82", "Cu 2.53, Cu 2.68, Cu 2.68, Cu 2.82", "Cu 2.58, Cu 2.58, Cu 2.58, Cu 2.78"], "heights_over_the_clean_slab's_highest_atom_but_H_ang": [1.89, 1.97, 1.97, 1.89], "largest_move_of_a_slab_atom_but_H_ang": 0.13, "bader_charge_e": 0.74, "atoms'_Hirshfeld_moments_muB": [0.1, 0.2, 0.2, 0.1], "moment_of_the_cell_muB": 0.6, "work_function_eV": 4.02, "binding_within_the_cluster_lifted_off_and_frozen_eV": 12.86, "binding_of_that_frozen_cluster_to_the_slab_eV": 10.68, "distance_to_its_periodic_image_ang": 7.7, "atoms_from_its_middle_ang": ["W -1.35 1.35 -0.04", "W 1.00 1.00 0.04", "W -1.00 -1.00 0.04", "W 1.35 -1.35 -0.04"], "nearest_slab_atoms_ang": ["Cu 0.00 0.00 -2.06", "Cu 2.56 -2.56 -1.96", "Cu -2.56 2.56 -1.96", "Cu -0.01 2.58 -1.87", "Cu 2.58 -0.01 -1.87", "Cu -2.58 0.01 -1.87", "Cu 0.01 -2.58 -1.87", "Cu 2.49 2.49 -1.84", "Cu -2.49 -2.49 -1.84"]}, "heaped": {"shape": "three-dimensional", "raised_atoms": 1, "distances_between_neighbours_ang": [2.43, 2.43, 2.44, 2.44, 2.47, 3.03], "each_atom's_nearest_in_the_slab_ang": ["Cu 2.46, Cu 2.56, Cu 2.63, Cu 2.69", "Cu 2.57, Cu 2.60, Cu 2.60, Cu 2.76", "Cu 3.82", "Cu 2.46, Cu 2.56, Cu 2.63, Cu 2.69"], "heights_over_the_clean_slab's_highest_atom_but_H_ang": [1.83, 1.84, 3.7, 1.83], "largest_move_of_a_slab_atom_but_H_ang": 0.19, "bader_charge_e": 0.92, "atoms'_Hirshfeld_moments_muB": [0.3, -0.2, 0.1, 0.3], "moment_of_the_cell_muB": 0.7, "work_function_eV": 3.76, "binding_within_the_cluster_lifted_off_and_frozen_eV": 12.44, "binding_of_that_frozen_cluster_to_the_slab_eV": 9.48, "distance_to_its_periodic_image_ang": 7.7, "atoms_from_its_middle_ang": ["W -0.68 1.46 -0.47", "W -0.96 -0.96 -0.46", "W 0.18 0.18 1.40", "W 1.46 -0.68 -0.47"], "nearest_slab_atoms_ang": ["Cu 0.42 0.42 -2.41", "Cu 0.40 2.91 -2.29", "Cu 2.91 0.40 -2.29", "Cu -2.22 -2.22 -2.31", "Cu 0.39 -2.33 -2.21", "Cu -2.33 0.39 -2.21", "Cu -2.14 2.89 -2.21", "Cu 2.89 -2.14 -2.21"]}}, "lone_adatom": {"binding_against_the_free_atom_eV": {"r²SCAN+rVV10": 3.53, "RPBE": 2.97, "PBEsol": 4.15}, "in_r²SCAN+rVV10": {"each_atom's_nearest_in_the_slab_ang": ["Cu 2.50, Cu 2.50, Cu 2.50, Cu 2.50"], "heights_over_the_clean_slab's_highest_atom_but_H_ang": [1.73], "largest_move_of_a_slab_atom_but_H_ang": 0.07, "bader_charge_e": 0.26, "atoms'_Hirshfeld_moments_muB": [3.3], "moment_of_the_cell_muB": 4.0, "work_function_eV": 4.29}}, "free_atom's_unpaired_electrons": {"r²SCAN+rVV10": 6.0, "RPBE": 6.0, "PBEsol": 6.0}, "bulk_metal_cohesive_energy_eV": {"r²SCAN+rVV10": 8.35, "RPBE": 7.65, "PBEsol": 9.14}, "clean_slab_in_r²SCAN+rVV10": {"work_function_eV": 4.6}, "other_runs": "Those of the lone adatom, the clean slab and the other references are in this pair's record of two atoms, and each smaller cluster's in its own.", "run_times": ["search for a cluster's structures on the learned potential PET-MAD-S v1.6.0 (84 atoms): 525 s on 8 vCPUs (AMD EPYC).", "search for a cluster's structures on the learned potential PET-OMat-S v1.0.0 (84 atoms): 258 s on 8 vCPUs (Intel Xeon).", "r²SCAN+rVV10 points of a first look at a cluster (first steps chosen on PET-MAD-S v1.6.0, corrected to them), in the DFT code, 5 runs (84 atoms): 267 to 456 s each on 8 vCPUs (AMD EPYC).", "r²SCAN+rVV10 points of a first look at a cluster (first steps chosen on PET-OMat-S v1.0.0, corrected to them), in the DFT code, 4 runs (84 atoms): 472 to 613 s each on 8 vCPUs (AMD EPYC).", "r²SCAN+rVV10 points that relax a cluster (first steps chosen on PET-MAD-S v1.6.0, corrected to them), in the DFT code (84 atoms): 444 s on 8 vCPUs (AMD EPYC).", "r²SCAN+rVV10 points that relax a cluster (first steps chosen on PET-OMat-S v1.0.0, corrected to them), in the DFT code (84 atoms): 126 s on 8 vCPUs (AMD EPYC).", "r²SCAN+rVV10 points that relax a cluster, with the search for lower states (first steps chosen on PET-MAD-S v1.6.0, corrected to them), in the DFT code, 2 runs (84 atoms): 1,362 to 1,775 s each on 16 vCPUs (AMD EPYC).", "RPBE points that relax a cluster, with the search for lower states (first steps chosen on PET-MAD-S v1.6.0, corrected to them), in the DFT code, 2 runs (84 atoms): 642 to 861 s each on 16 vCPUs (AMD EPYC).", "PBEsol points that relax a cluster, with the search for lower states (first steps chosen on PET-MAD-S v1.6.0, corrected to them), in the DFT code, 2 runs (84 atoms): 873 to 977 s each on 16 vCPUs (AMD EPYC, Intel Xeon).", "r²SCAN+rVV10 single points of a cluster lifted off its slab, with the search for lower states, in the DFT code, 2 runs (4 atoms): 195 to 279 s each on 8 vCPUs (AMD EPYC)."]}